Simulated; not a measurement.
{"property": "nucleation of a metal on a surface: a small cluster, flat against heaped", "metal": "Au", "atoms": 6, "substrate": "TiN(111), with a full layer of O in the places of the next N", "series": ["Au clusters on TiN(111), with a full layer of O in the places of the next N, by the number of atoms", "Clusters of 6 atoms on TiN(111), with a full layer of O in the places of the next N, by the metal", "Clusters of 6 Au atoms, by the substrate"], "slab": "The slab was cut from the bulk crystal, with 7 atomic layers, of which 4 are Ti. The lowest 3 are held at the bulk's places. A held layer of O covers its back. Its cell has 108 atoms. The full, ordered layer is an idealised ending.", "method": "Plane-wave PAW DFT, with a dipole correction, a 3×3 k-mesh and 0.15 eV of Gaussian smearing, from which the energies are extrapolated to none. r²SCAN+rVV10 (cutoff 570 eV) chose the structures. RPBE (510 eV) and PBEsol (510 eV) relaxed those again wherever they give a value, with no wider search. All are on r²SCAN+rVV10's lattice. In the DFT code each final energy had a search for lower electronic states with collinear spins, which doesn't try every magnetic order. There is no spin–orbit, zero-point or thermal term, and no vibrations were calculated. The free atom is in each method's lowest state, which needn't be the real atom's.", "search": "The learned potentials PET-MAD-S v1.6.0 and PET-OMat-S v1.0.0 (with D3) and a third one relaxed 490 random, grown and altered starts, and any that split or came within 4.3 Å of its periodic image was dropped. r²SCAN+rVV10 at 450 eV on a 2×2 k-mesh shifted off Γ began to relax 21 of their low structures, and went on with 6, of which 3 had the full settings. A potential also chose some of the relaxations' steps, but every structure here ends on DFT's own forces (at most 0.06 eV/Å, or 0.08 in the other relaxed methods).", "definitions": "A cluster is heaped if an atom sits on top of others, or stands over 1.2 Å above one and clearly further from the slab, so an upright one counts. Any other is called flat, and can be tilted, puckered or even three-dimensional. Either may be a saddle. One under which a bond of the slab has parted counts apart, as reacted. Reactions, alloying and defects weren't searched for. But for their difference, the energies are of the lower of flat and heaped, and a positive binding is a gain.", "known_errors": "This method missed our own marks against measurements. In r²SCAN+rVV10, dimers' binding on metals had a median error of 47% (0.09 eV; always guessing the measured median gives 34%), too strong in 6 of 14, with the right sign in 10 of 11 changes over 0.1 eV. Lone atoms' binding, nearly all on metals, had a median error of 26% (0.53 eV; always guessing the measured median gives 15%), too strong in 21 of 26, with the right sign in 48 of 62 changes over 0.1 eV. Whether the flat cluster of six is the lower gave the observed wetting in 50 of 59 pairs, and wrongly said 'wets' in 9 and 'does not wet' in 0, while guessing that metals alone are wetted gets 50. No nitride, silica or passivated face was among these. A search of twice the effort from another seed, on 25 random pairs of this sort, ended over 0.1 eV lower for 8 of 129 structures and as much higher for 1 (by at most 1.2 eV, or 11% of that one's binding against free atoms). It found 6 forms that the first hadn't, and missed 3. With a denser mesh (and a metal one layer thicker) or a wider sheet, the binding per atom of 12 clusters of four against free atoms moved by at most 0.09 eV (2%). Heaped less flat moved by at most 0.11 eV (10% of its mean size), but for one case whose new search missed the lowest heap, by 2.0 eV.", "doubts": ["Some of these results are doubtful; see the notes after them."], "energies_eV": {"heaped less flat, for the whole cluster (positive if flat is lower)": {"r²SCAN+rVV10": -0.07, "RPBE": 0.02, "PBEsol": -0.59}, "binding per atom, against lone adatoms": {"r²SCAN+rVV10": 1.78, "RPBE": 1.63, "PBEsol": 1.82}, "binding of the last atom, against a lone adatom": {"r²SCAN+rVV10": 2.09, "RPBE": 2.06, "PBEsol": 2.15}, "energy per atom over the bulk metal": {"r²SCAN+rVV10": 1.44, "RPBE": 0.78, "PBEsol": 1.38}, "binding per atom, against free atoms": {"r²SCAN+rVV10": 2.38, "RPBE": 1.67, "PBEsol": 2.36}, "binding against two clusters, of 4 and 2 atoms": {"r²SCAN+rVV10": 2.25, "PBEsol": 2.4}, "binding against two clusters, of 3 and 3 atoms": {"r²SCAN+rVV10": 1.8, "RPBE": 2.44, "PBEsol": 1.97}}, "agreement_on_the_sign": {"heaped less flat, for the whole cluster (positive if flat is lower)": "too close to tell, as a value is within 0.05 eV of zero", "binding per atom, against lone adatoms": "all 3 methods agree"}, "structures_in_r²SCAN+rVV10": {"surface_cell_ang": [[10.35, 0.0], [-5.17, 8.96]], "flat": {"shape": "planar", "raised_atoms": 0, "distances_between_neighbours_ang": [2.6, 2.6, 2.6, 2.6, 2.6, 2.6, 2.76, 2.76, 2.76], "each_atom's_nearest_in_the_slab_ang": ["O 3.07, O 3.21, O 3.41", "O 3.21", "O 3.17, O 3.32, O 3.35", "O 3.18, O 3.47, O 3.47", "O 3.08, O 3.10, O 3.37", "O 3.06"], "heights_over_the_clean_slab's_highest_atom_but_H_ang": [2.7, 2.87, 2.76, 2.86, 2.64, 2.87], "largest_move_of_a_slab_atom_but_H_ang": 0.04, "bader_charge_e": 0.16, "atoms'_Hirshfeld_moments_muB": [0.0, 0.0, 0.0, 0.0, 0.0, 0.0], "moment_of_the_cell_muB": 0.0, "work_function_eV": 5.77, "binding_within_the_cluster_lifted_off_and_frozen_eV": 12.88, "binding_of_that_frozen_cluster_to_the_slab_eV": 1.33, "distance_to_its_periodic_image_ang": 5.8, "atoms_from_its_middle_ang": ["Au -3.00 0.07 -0.08", "Au -0.77 1.39 0.08", "Au -0.82 -1.36 -0.02", "Au 1.59 -0.04 0.08", "Au 1.45 -2.62 -0.14", "Au 1.55 2.56 0.09"], "nearest_slab_atoms_ang": ["O 0.96 1.78 -2.81", "O -1.61 0.30 -2.82", "O 0.95 -1.18 -2.82", "O 0.96 -4.19 -2.77", "O -1.63 -2.69 -2.78", "O -4.21 -1.20 -2.77", "O 3.55 -2.69 -2.77", "O -4.21 1.79 -2.77", "O 3.54 0.30 -2.78", "O -1.62 3.28 -2.78", "O 3.54 3.28 -2.77"]}, "heaped": {"shape": "planar", "raised_atoms": 3, "distances_between_neighbours_ang": [2.58, 2.58, 2.59, 2.59, 2.61, 2.61, 2.69, 2.69, 2.84], "each_atom's_nearest_in_the_slab_ang": ["O 2.29", "O 2.32", "O 4.79", "O 2.32", "O 4.79", "O 6.74"], "heights_over_the_clean_slab's_highest_atom_but_H_ang": [2.32, 2.33, 4.61, 2.32, 4.61, 6.78], "largest_move_of_a_slab_atom_but_H_ang": 0.05, "bader_charge_e": 0.39, "atoms'_Hirshfeld_moments_muB": [0.0, 0.0, 0.0, 0.0, 0.0, 0.0], "moment_of_the_cell_muB": 0.0, "work_function_eV": 5.59, "binding_within_the_cluster_lifted_off_and_frozen_eV": 12.87, "binding_of_that_frozen_cluster_to_the_slab_eV": 1.41, "distance_to_its_periodic_image_ang": 6.4, "atoms_from_its_middle_ang": ["Au 0.02 0.00 -1.51", "Au 0.02 2.61 -1.50", "Au -0.01 -1.42 0.78", "Au 0.01 -2.61 -1.50", "Au -0.01 1.42 0.78", "Au -0.03 0.00 2.95"], "nearest_slab_atoms_ang": ["O 0.00 0.00 -3.79", "O 0.01 -3.01 -3.79", "O 0.01 3.01 -3.79"]}}, "lone_adatom": {"binding_against_the_free_atom_eV": {"r²SCAN+rVV10": 0.6, "RPBE": 0.05, "PBEsol": 0.54}, "in_r²SCAN+rVV10": {"each_atom's_nearest_in_the_slab_ang": ["O 2.10"], "heights_over_the_clean_slab's_highest_atom_but_H_ang": [2.17], "largest_move_of_a_slab_atom_but_H_ang": 0.06, "bader_charge_e": 0.23, "atoms'_Hirshfeld_moments_muB": [0.4], "moment_of_the_cell_muB": 0.5, "work_function_eV": 5.32}}, "free_atom's_unpaired_electrons": {"r²SCAN+rVV10": 1.0, "RPBE": 1.0, "PBEsol": 1.0}, "bulk_metal_cohesive_energy_eV": {"r²SCAN+rVV10": 3.82, "RPBE": 2.46, "PBEsol": 3.73}, "clean_slab_in_r²SCAN+rVV10": {"work_function_eV": 5.64}, "other_runs": "Those of the lone adatom, the clean slab and the other references are in this pair's record of two atoms, and each smaller cluster's in its own.", "notes_on_the_results": {"doubts": ["With 5 and 6 Au a learned potential gave a lower structure that came too near its periodic image, such as an endless chain, so a larger cell may hold a lower and longer shape.", "With 1, 3 and 4 Au a reacted structure lies lower in r²SCAN+rVV10, so the intact ones that the energies use are only metastable."]}, "run_times": ["relaxations with a learned potential, and not DFT, 5 runs (114 atoms): 1 to 31 s each on one shared H100.", "search for a cluster's structures on the learned potential PET-MAD-S v1.6.0 (114 atoms): 480 s on 8 vCPUs (Intel Xeon).", "search for a cluster's structures on the learned potential PET-OMat-S v1.0.0 (114 atoms): 382 s on 8 vCPUs (Intel Xeon).", "r²SCAN+rVV10 points of a first look at a cluster, in the DFT code, 8 runs (114 atoms): 151 to 339 s each on 8 vCPUs (AMD EPYC, AMD EPYC 9755, Intel Xeon).", "r²SCAN+rVV10 points of a first look at a cluster (first steps chosen on PET-OMat-S v1.0.0, corrected to them), in the DFT code, 8 runs (114 atoms): 147 to 363 s each on 8 vCPUs (AMD EPYC 9755, Intel Xeon).", "r²SCAN+rVV10 points of a first look at a cluster (first steps chosen on PET-MAD-S v1.6.0, corrected to them), in the DFT code, 5 runs (114 atoms): 142 to 203 s each on 8 vCPUs (AMD EPYC, AMD EPYC 9755, Intel Xeon).", "r²SCAN+rVV10 points that relax a cluster (first steps chosen on PET-MAD-S v1.6.0, corrected to them), in the DFT code (114 atoms): 176 s on 8 vCPUs (AMD EPYC).", "r²SCAN+rVV10 points that relax a cluster, with the search for lower states (first steps chosen on PET-MAD-S v1.6.0, corrected to them), in the DFT code, 2 runs (114 atoms): 816 to 968 s each on 32 vCPUs (AMD EPYC 9755).", "r²SCAN+rVV10 points that relax a cluster, with the search for lower states (first steps chosen on PET-OMat-S v1.0.0, corrected to them), in the DFT code (114 atoms): 1,008 s on 32 vCPUs (AMD EPYC 9755).", "RPBE points that relax a cluster, with the search for lower states (first steps chosen on PET-MAD-S v1.6.0, corrected to them), in the DFT code (114 atoms): 774 s on 32 vCPUs (Intel Xeon).", "PBEsol points that relax a cluster, with the search for lower states (first steps chosen on PET-MAD-S v1.6.0, corrected to them), in the DFT code (114 atoms): 475 s on 32 vCPUs (AMD EPYC 9755).", "r²SCAN+rVV10 single points of a cluster lifted off its slab, with the search for lower states, in the DFT code, 2 runs (6 atoms): 47 to 69 s each on 8 vCPUs (AMD EPYC, AMD EPYC 9755).", "RPBE points that relax a cluster, with the search for lower states (first steps chosen on PET-OMat-S v1.0.0, corrected to them), in the DFT code (114 atoms): 772 s on 32 vCPUs (Intel Xeon).", "PBEsol points that relax a cluster, with the search for lower states (first steps chosen on PET-OMat-S v1.0.0, corrected to them), in the DFT code (114 atoms): 511 s on 32 vCPUs (AMD EPYC 9755)."]}